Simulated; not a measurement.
{"formula": "Ra2CeOsO6", "space_group": "Fm-3m", "property": "a calculation that gave no result", "of": {"calculation": "magnetocrystalline anisotropy", "settings": {"functional": "r2SCAN", "self-consistent": false}}, "method": {"name": "magnetocrystalline anisotropy, for the crystal as relaxed in r²SCAN", "program": "dft"}, "notes": ["The remaining notes are on the crystal's structure and ground state.", "Nearly all the compounds of Ra from which the hull is built are copies of like elements' compounds, so a missing competing phase is likelier than usual.", "r²SCAN leaves the 4f electron of trivalent Ce at the Fermi level, which can make an insulator a metal. A partly filled 4f shell has several states in r²SCAN, and a calculation can end in one that is up to 0.1 eV per atom above the lowest.", "Without a U, r²SCAN can turn an insulating oxide or halide with moments into a metal.", "The magnetic orders were compared without spin–orbit coupling, which is strong on Os, and can change which is lowest.", "r²SCAN can give a metal moments that are too large, or that the real one lacks, and can choose the wrong order."], "caution": "The crystal's structure or ground state is in some doubt; see the notes after the results.", "structure": {"cell": {"a": 8.542}, "sites": [["Ra", "8c", 0.25, 0.25, 0.25], ["Ce", "4a", 0, 0, 0], ["Os", "4b", 0.5, 0.5, 0.5], ["O", "24e", 0.2654, 0, 0]], "relaxed_in": "r²SCAN", "starting_structure": "a guess, made by putting other elements into another crystal's structure, with its cell estimated from like compounds, by learned potentials and a fit to DFT's volumes"}, "ground_state": {"method": "r²SCAN", "program": "dft", "energy_above_hull_meV_per_atom": 0, "magnetic_order": "ferrimagnetic"}, "notes_on_the_results": {"notes": ["The anisotropy is not settled, since the spins' response to spin–orbit coupling could not be solved.", "The remaining notes are on the crystal's structure and ground state.", "The Os ions lie on a symmetry axis and, by a rough count from the net moment, may have their d level partly filled. Uniform strains that split it led to no clearly lower state, but no run started from a Jahn–Teller distortion that alternates from ion to ion. So r²SCAN could have missed a gap that needs such a distortion, or an order of the orbitals or charges.", "In its magnetic order, a distortion strains the crystal by up to 0.3% and shifts atoms by up to 0.03 Å, which is averaged out in the structure that is given.", "Spin–orbit coupling takes the ground state's density of states at the Fermi level from 0.39 to 0.48 per eV per atom."]}, "run_times": {"this_calculation": ["r²SCAN single point with force-theorem magnetic anisotropy, stopped by an error (20 atoms, 108 k-points, spin-polarised): 4.1 min on 16 vCPUs (Intel Xeon)."]}}